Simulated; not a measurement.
{"formula": "Fr2Tl3Pb", "space_group": "C2/c", "property": "plasma frequency and Fermi velocity", "method": {"name": "r²SCAN", "program": "The DFT code and BoltzTraP2 26.3.1", "known_error": "In our tests on 28 metals, its plasma frequencies missed the measured ones by 13% in the median and were mostly too high, most of all in the magnets Fe and FeSn, at 1.7 and 2.6 times the measured."}, "notes": ["The sums over the Fermi surface are at 300 K, without spin–orbit coupling. The plasma frequency is Drude's, unscreened. All electrons are taken to have one mean free path λ, which isn't calculated. Correlations that make electrons heavier are left out.", "The remaining notes are on the crystal's structure and ground state.", "Nearly all the compounds of Fr from which the hull is built are copies of like elements' compounds, so a missing competing phase is likelier than usual."], "caution": "Some of these results are doubtful; see the notes after them.", "values": {"plasma_frequency_eV": 3.11, "rms_fermi_velocity_1e5_m_per_s": 6.63, "resistivity_times_mean_free_path_1e-16_ohm_m2": 35.1, "lowest_plasma_frequency_eV": 0.46, "highest_plasma_frequency_eV": 5.31, "resistivity_times_mean_free_path_along_best_axis_1e-16_ohm_m2": 12.2, "resistivity_times_mean_free_path_along_worst_axis_1e-16_ohm_m2": null}, "structure": {"cell": {"a": 15.686, "b": 8.487, "c": 8.589, "beta": 105.86}, "sites": [["Fr", "8f", 0.1599, 0.0015, 0.0803], ["Tl", "4e", 0, 0.3019, 0.25], ["Tl", "8f", 0.1161, 0.4996, 0.5579], ["Pb", "4e", 0, 0.6891, 0.25]], "relaxed_in": "r²SCAN", "starting_structure": "a guess, made by putting other elements into another crystal's structure, with its cell estimated from like compounds, by learned potentials and a fit to DFT's volumes"}, "ground_state": {"method": "r²SCAN", "program": "dft", "energy_above_hull_meV_per_atom": 27, "magnetic_order": "none"}, "notes_on_the_results": {"notes": ["The plasma frequency is 5.31 eV along c, 0.78 along b and 0.46 normal to the bc plane, with a root mean square of 3.11. On their own k-mesh, these sums have 0.39 states per eV and atom at the Fermi level.", "The resistivity times λ is 12.2 × 10⁻¹⁶ Ω m² along c, 398 along b and 1400 normal to the bc plane, with a harmonic mean of 35.1. A product of over 999 isn't given as a value, since it is only rough, and the k-mesh's noise can make it far too low.", "A check of the slopes at some points suggests that the interpolation makes the plasma frequency about 5% too low.", "Its free electrons move almost only along one direction. Such a metal often opens a gap by a Peierls distortion, which needs a larger cell or less symmetry than the relaxation allows.", "The remaining notes are on the crystal's structure and ground state.", "Spin–orbit coupling takes the ground state's density of states at the Fermi level from 0.39 to 0.58 per eV per atom. So large a change may come from a sharp peak, and is then unreliable."]}, "run_times": {"this_property": ["r²SCAN single point with band energies, 20 runs (12 atoms, 96 k-points): from 43 s (bands at 44 k-points) to 17 min (bands at 2,536 k-points) on 16 vCPUs (Intel Xeon), summing to 2.5 h.", "BoltzTraP2, band interpolation and Boltzmann transport, 5 runs (12 atoms): from 3 s (6 bands, 44 irreducible k-points) to 23 s (6 bands, 2,341 irreducible k-points) on 4 vCPUs (AMD EPYC), summing to 36 s.", "BoltzTraP2, band interpolation and Boltzmann transport, 2 runs (12 atoms, 6 bands): 91 s (6,656 irreducible k-points) and 13 min (15,220 irreducible k-points) on 32 vCPUs.", "Together these used 47 vCPU-hours."]}}